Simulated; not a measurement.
{"formula": "PbOsF7", "space_group": "P-1", "property": "effective masses", "method": {"name": "r²SCAN+rVV10 without spin–orbit coupling or phonons, as the bare bands' conductivity masses, averaged over each edge's carriers at 300 K", "program": "The DFT code and BoltzTraP2 26.3.1"}, "notes": ["A carrier's mass is the harmonic mean over directions.", "The distance to the next band is the least at one k-point, among the states within 0.1 eV of the edge.", "Spin–orbit coupling on its heavy atoms can change the masses markedly.", "The moments are held in their order, which a real crystal may have lost at 300 K. Another order, even of nearly the same energy, can halve or double a heavy mass.", "Values are capped at 50 mₑ. A heavier mass is only rough, and the interpolation's noise can make it far too light.", "The remaining notes are on the crystal's structure and ground state.", "Without a U, the gap in r²SCAN+rVV10 of a compound with moments on an open d shell can be several times too narrow.", "With spin–orbit coupling a gap in r²SCAN+rVV10 is usually too narrow, so it needn't be nearer the real one than the gap without.", "The magnetic orders were compared without spin–orbit coupling, which is strong on Os, and can change which is lowest.", "r²SCAN+rVV10 can choose the wrong magnetic order, or give one to a crystal that really has none."], "caution": "Some of these results are doubtful; see the notes after them.", "structure": {"cell": {"a": 4.656, "b": 7.334, "c": 7.517, "alpha": 106.6, "beta": 102.21, "gamma": 90.44}, "sites": [["Pb", "2i", 0.1701, 0.3519, 0.2938], ["Os", "2i", 0.3509, 0.1847, 0.7826], ["F", "2i", 0.0492, 0.0571, 0.842], ["F", "2i", 0.1118, 0.1844, 0.5444], ["F", "2i", 0.2116, 0.4208, 0.9002], ["F", "2i", 0.2815, 0.5642, 0.5924], ["F", "2i", 0.3447, 0.6852, 0.2747], ["F", "2i", 0.4153, 0.8037, 0.9764], ["F", "2i", 0.4829, 0.9472, 0.6689]], "relaxed_in": "r²SCAN+rVV10", "starting_structure": "a guess, made by putting other elements into another crystal's structure, and relaxing or resizing it with learned potentials"}, "values": {"electron_mass_mₑ": "over 50", "electron_masses_by_direction_mₑ": {"at 17° from c": 28, "at 17° from the normal to the ac plane": "over 50", "at 2° from the normal to the bc plane": "over 50"}, "electron_density_of_states_mass_mₑ": 17, "effective_density_of_conduction_states_at_300_K_per_cm3": 1.8e+21, "distance_to_the_next_conduction_band_of_its_spin_eV": 0.01, "hole_mass_mₑ": 30, "hole_masses_by_direction_mₑ": {"at 16° from [01−1]": 22, "at 27° from a": 34, "at 20° from [111]": 42}, "hole_density_of_states_mass_mₑ": 17, "effective_density_of_valence_states_at_300_K_per_cm3": 1.8e+21, "distance_to_the_next_valence_band_of_its_spin_eV": 0.0}, "ground_state": {"method": "r²SCAN+rVV10", "program": "dft", "energy_above_hull_meV_per_atom": 0, "magnetic_order": "antiferromagnetic"}, "notes_on_the_results": {"notes": ["Electrons: 27.8 mₑ at 17° from c, 73 at 17° from the normal to the ac plane and 300 at 2° from the normal to the bc plane, with a harmonic mean of 57. Their density-of-states mass, with all bands and valleys, is 17.3 mₑ. At the edge's own wavevector, the next band of its spin lies 0.09 eV higher. Among the states within 0.1 eV of the edge, that vertical distance falls to about 0.01 eV.", "The gap of these bands, 2.08 eV, is well under HSE06's, 3.53, so their edges may be other states than the real ones, or have other shapes.", "The magnetic cell is twice as large as the crystal's primitive cell. That folds the bands, so the next band can be the same one, brought from another wavevector.", "A check of the slopes at some points suggests that the interpolation makes the holes about 12% too heavy.", "The remaining notes are on the crystal's structure and ground state.", "The ground state's band edges weren't searched for again with spin–orbit coupling, so its gap with that may be too wide."], "on_the_method": {"known_error": "We have no test on magnets or on bands as narrow as its electrons' and holes', whose masses depend strongly on the functional, and whose real carriers often hop as small polarons."}}, "run_times": {"this_property": ["r²SCAN+rVV10 single point with band energies, 5 runs (36 atoms, 80 k-points, spin-polarised): from 29 s (bands at 1 k-point) to 2.3 min (bands at 320 k-points) on 16 vCPUs (AMD EPYC), summing to 6.1 min.", "BoltzTraP2, band interpolation and Boltzmann transport (36 atoms, 24 bands, 68 irreducible k-points): 7 s on 4 vCPUs (AMD EPYC).", "Together these used 99 vCPU-minutes."]}}